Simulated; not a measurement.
{"property": "ideal shear strength", "host": "NiAl3", "host_structure": "cementite-type", "load": "shear on (1 1 0) along [0 0 1]", "series": ["Ideal strengths of cementite-type NiAl3", "The ideal strength of cementite-type crystals in shear on (1 1 0) along [0 0 1]"], "definition": "The crystal's (1 1 0) planes, whose normal is z, are sheared evenly towards [0 0 1], which is x, with its atoms and the other five stresses relaxed. The ideal strength is the first peak of the true stress against the engineering strain, along a path that keeps the cell's periodicity and the symmetry that the load leaves. It is an upper bound for a crystal with no defects, and real ones usually fail far below it.", "method": "r²SCAN, PBEsol and RPBE each relaxed the crystal and followed its own path, in VASP 6.6.1 (a patched build), in a cell of 16 atoms with 432 k-points and Methfessel–Paxton smearing of 0.2 eV. All values are from plane waves to 600 eV and the PAW datasets Ni_sv_GW and Al. Stresses were corrected for the basis's Pulay stress. An optimiser of ours relaxed whatever the load's symmetry leaves free, until what was left should change the stress by about 1% or 0.02 GPa, though a point, even the peak, can be some 6% high where the crystal is about to give way. The highest point was then nudged, within that symmetry, and relaxed again more tightly. A fall of under 2% or 0.12 GPa isn't counted as a peak. The peak is the highest calculated point, so its strain can be off by half a step, and its stress can be about 2% low. The runs had no spin, and at the highest stress a start from parallel moments found no lower state. r²SCAN's path was tested near its highest stress, and further back if it was unstable there. The test took the phonons by finite displacements (Phonopy), at Γ alone, and long waves in every direction from the elastic constants under that stress. It misses instabilities at other wavevectors, and any that has healed by that strain. Wavevectors are in the conventional cell's reciprocal vectors. There is no spin–orbit coupling, zero-point motion or temperature.", "known_errors": "On the cases calculated so far, the main method missed its check against published measurements, most of them taken from abstracts or at second hand: a crystal's lowest limit in shear differed from the stress at an indenter's first pop-in by 38% (1.9 GPa) at the median of 22 crystals, and was the higher in 12, and the order was right in 83% of the pairs whose measurements differ by over 30%. In a sample of cases, a finer k-mesh with less smearing moved most peaks by under 1%, but several metals' by up to 7%. Where a curve pauses, the mesh can also decide whether that pause counts as the first peak, and so change the value severalfold. Single points in a second code, our DFT code, on the same structures gave most peak stresses within 2%, and all over 1 GPa within 6%. A metal's first slope is less certain than its peak. ", "peak_stress_GPa": {"r2SCAN": 8.27, "PBEsol": 8.28, "RPBE": 6.93}, "agreement": "The methods span 1.35 GPa, or 17% of their mean size.", "strain_at_the_peak_percent": {"r2SCAN": 13.1, "PBEsol": 14.0, "RPBE": 13.6}, "how_the_path_ends": {"r2SCAN": "The stress falls steeply or the crystal gives way between the peak and a strain of 13.6%.", "PBEsol": "The stress passes through a smooth peak.", "RPBE": "The stress falls steeply or the crystal gives way between the peak and a strain of 14.0%."}, "earlier_instability": "In r²SCAN no tested phonon or long wave is clearly unstable at a strain of 12.2%, where the stress is 99% of its highest.", "peak_stress_over_modulus_under_this_load_r2SCAN": 0.098, "unstrained_crystal": {"space_group": "Pnma (62)", "conventional_cell_to_which_the_indices_refer": {"r2SCAN": {"a_ang": 6.576, "b_ang": 7.302, "c_ang": 4.758}, "PBEsol": {"a_ang": 6.574, "b_ang": 7.325, "c_ang": 4.777}, "RPBE": {"a_ang": 6.663, "b_ang": 7.445, "c_ang": 4.846}}, "modulus_under_this_load_from_the_elastic_constants_r2SCAN_GPa": 85, "the_same_from_a_parabola_through_the_path's_first_three_points_r2SCAN_GPa": 85, "structure_r2SCAN": {"cell_ang": [[0.0, 4.401, 4.887], [0.0, -5.426, 4.887], [4.758, 0.0, 0.0]], "atoms_ang": ["Ni 4.492 2.474 5.474", "Ni 2.113 -1.298 6.742", "Ni 0.266 -3.498 4.299", "Ni 2.645 0.273 3.031", "Al 1.980 -1.315 1.267", "Al 4.359 -1.910 6.063", "Al 2.777 0.291 8.506", "Al 0.399 0.885 3.711", "Al 4.118 0.444 1.111", "Al 1.740 -3.669 6.219", "Al 0.639 0.630 6.772", "Al 3.018 0.546 5.444", "Al 0.639 -1.469 8.662", "Al 3.018 2.645 3.554", "Al 4.118 -1.654 3.001", "Al 1.740 -1.571 4.329"]}}, "path_r2SCAN": {"columns": ["strain_percent", "stress_GPa", "energy_meV_per_atom", "volume_change_percent", "strain_along_z_percent", "the_Al–Al_bond_that_stretches_most_ang"], "rows": ["0.0 | 0.0 | 0.0 | 0.0 | 0.0 | 2.773", "1.4 | 1.18 | 0.7 | 0.0 | 0.0 | 2.797", "3.5 | 2.91 | 4.6 | 0.1 | 0.1 | 2.833", "7.0 | 5.48 | 17.9 | 0.2 | 0.4 | 2.905", "8.8 | 6.46 | 27.2 | 0.3 | 0.5 | 2.95", "10.5 | 7.37 | 38.0 | 0.5 | 0.8 | 2.997", "12.2 | 8.2 | 50.1 | 0.7 | 0.9 | 3.051", "13.1 | 8.27 | 56.3 | 0.7 | 0.7 | 3.132", "13.6 | 4.52 | 56.0 | -0.2 | -2.0 | 3.48"]}, "tests_of_stability_r2SCAN": {"columns": ["strain_percent", "lowest_phonon", "stiffness_of_the_softest_long_wave_GPa"], "rows": ["12.2 | 2.74 THz at Γ | 14.8"]}, "path_PBEsol_strain_percent_and_stress_GPa": "0.0 0.0; 1.4 1.13; 3.5 2.77; 7.0 5.21; 10.5 7.04; 12.2 7.77; 14.0 8.28; 14.4 8.27; 14.9 5.04; 15.8 5.23; 17.5 5.57", "path_RPBE_strain_percent_and_stress_GPa": "0.0 0.0; 1.4 1.0; 3.5 2.45; 7.0 4.56; 8.8 5.4; 10.5 6.13; 12.2 6.71; 13.1 6.92; 13.6 6.93; 14.0 4.22", "at_the_highest_stress_r2SCAN": {"space_group": "P-1 (2)", "stresses_xx_yy_zz_yz_xz_xy_GPa_tension_positive": [0.0, 0.0, 0.02, -0.01, 8.27, -0.01], "bonds_in_the_cell_with_their_lengths_unstrained_and_here_ang": ["2 Al–Al: 2.77 to 3.13", "2 Ni–Al: 2.43 to 2.61", "2 Al–Al: 2.82 to 3.01", "2 Ni–Al: 2.43 to 2.58", "2 Al–Al: 2.77 to 2.94", "2 Al–Al: 2.87 to 3.04", "2 Ni–Al: 2.43 to 2.53", "29 more sets", "2 Ni–Al: 2.43 to 2.32", "2 Ni–Al: 2.67 to 2.54", "2 Al–Al: 2.77 to 2.63"], "structure": {"cell_ang": [[0.719, 4.229, 4.921], [0.546, -5.623, 4.921], [4.746, 0.0, 0.0]], "atoms_ang": ["Ni 5.144 2.290 5.552", "Ni 2.940 -1.512 6.799", "Ni 0.867 -3.684 4.291", "Ni 3.071 0.118 3.043", "Al 2.045 -1.348 1.291", "Al 5.118 -2.172 6.184", "Al 3.966 -0.046 8.552", "Al 0.893 0.778 3.658", "Al 4.332 0.489 1.128", "Al 2.530 -3.862 6.257", "Al 1.453 0.373 6.730", "Al 3.776 0.298 5.447", "Al 1.680 -1.883 8.714", "Al 3.481 2.468 3.585", "Al 4.558 -1.767 3.113", "Al 2.236 -1.692 4.395"]}}, "run_times": ["r²SCAN relaxation of the crystal, in VASP (16 atoms): 3,705 s on 32 vCPUs (AMD EPYC).", "r²SCAN relaxations along the path, in VASP, 9 runs (16 atoms): 1,231 to 5,459 s each on 32 vCPUs (AMD EPYC).", "r²SCAN single point at the peak, and a trial of moments, in VASP (16 atoms): 1,349 s on 32 vCPUs (Intel Xeon).", "r²SCAN phonons and stiffness of the unstrained crystal, in VASP (16 atoms): 7,129 s on 32 vCPUs (AMD EPYC).", "r²SCAN phonons and stiffness of the strained crystal, in VASP (16 atoms): 18,071 s on 32 vCPUs (AMD EPYC).", "PBEsol relaxation of the crystal, in VASP (16 atoms): 591 s on 32 vCPUs (AMD EPYC).", "PBEsol relaxations along the path, in VASP, 6 runs (16 atoms): 1,296 to 3,467 s each on 32 vCPUs (AMD EPYC).", "RPBE relaxation of the crystal, in VASP (16 atoms): 1,046 s on 32 vCPUs (AMD EPYC).", "RPBE relaxations along the path, in VASP, 6 runs (16 atoms): 1,147 to 3,475 s each on 32 vCPUs (AMD EPYC, Intel Xeon)."]}